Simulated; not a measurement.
{"series": "Thermal ALD from Ru(C2H5)Cp(CO)2 and H2", "what_changes": "the film or its face", "about": "These values are gathered from the members' own records, and the series may have further members that aren't given here. A pair of members is compared in the methods that have both. The methods disagree on it if two put it in opposite orders, each by more than any stated margin, and it's otherwise too close to tell if one is within that margin. Signs are counted likewise. A percentage is null where the mean size is within the margin. Agreement between methods doesn't show that they're right.", "quantities": [{"quantity": "the lowest temperature at which one dose of the precursor by itself leaves a C atom a nm² in broken ligands, in K", "methods_and_checks": ["Our own mean-field simulations of thermal ALD on one face of the film, every 25 °C from 50 to 650 °C, with rate constants from plane-wave DFT: rev-vdW-DF2's structures and vibrations, and each functional's single points. Doses are 10 Pa of the precursor for 2 s and 100 Pa of each co-reactant for 10 s. optB88-vdW is close kin to rev-vdW-DF2, and RPBE has no dispersion, which can give a molecule a false barrier to landing. The model has only the film's own surface and buries free carbon only where a quantity says so, so it can miss the decomposition that ends a real window. It assumes that by-products never return, so that an uphill cycle can run, that a dose of Si or B limits itself, and that just one layer of a compound film can react in a cycle, and mixes freely. It also assumes that H and a co-reactant's own species don't crowd the precursor's, though in DFT's layers they do. Many windows rest on that, so a note gives rev-vdW-DF2's value with shared crowding where it differs. Each cycle has its own list of steps, whose choice can change a carbon-bearing precursor's growth hundreds of times, and decide whether there is any. A full layer can jam, since a step's products need their whole size in it, which can give a false lack of growth. Growth can be very sensitive to those sizes: making one residue 7% smaller cut one cycle's a hundredfold, and giving fragments that differ only in H their own sizes, in place of one, moved some onsets by over 200 K, in several functionals alike. Growth counts as the film's where it's near its composition, the precursor doesn't go on depositing with its residues, and no one foreign solid stays favoured, with over one atom a nm² of its foreign elements on the face, through all the doses (in unlimited growth, the precursor's) of the last cycle, or of most of the last ones where they swing. One usually is after some dose, so a real film may be impure. Growth doesn't count as self-limited where a longer dose of the precursor, or of a co-reactant with Al or Zn, was found to raise the deposit steeply, to several layers. All four functionals put every checked deposition from a halide, a carbonyl or RuO4 too far uphill, by about half of its enthalpy's mean size, so a lack of growth, or etching, may be false even where they agree. This model missed our pass mark against published processes (70% of each outcome right, and temperatures within 50 K, better than guessing their median and 75% in order). So did an earlier version, whose cases guided its changes. It ran at its own doses, on flat faces, and is fitted to no case, but wasn't built blind to any. Growth counted, self-limited or not, at any temperature that the paper tried, unless one foreign solid stayed favoured. The figures are rev-vdW-DF2's. Its new cases are too few for a pass. Of 6 processes that grew the metal, it grew it in 3, but all of those are just old cases with one more dose. In 6 that grew an oxide or a nitride, it grew no metal, but nothing else either. For 7 precursors, its temperatures of decomposition were a mean 219 K from the published ones (42% of the absolute temperature; +162 K with its sign), or 120 K (23%; +40 K) if their carbon can become graphite, against 85 K for guessing their median. Many of the published ones are only upper bounds, and one is disputed. On the old cases, which are no test of the changes, it grew the metal in 19 of the 24 that did (RPBE in 4, and rev-vdW-DF2 in 2 if every adsorbate crowds every other), and wrongly in 3 of the 11 that didn't. It was off by 78 K (16%; +58 K) in 18 lowest reported temperatures of growth, against 47 K for guessing, and by 267 K (50%; +255 K) in 8 of decomposition, or 126 K (24%; +37 K) with graphite, against 86 K. Temperatures outside 50 to 650 °C count as those ends, and without graphite 9 of the 15 precursors didn't decompose below 650 °C. Most of the processes that grew the metal burn the ligands of Ru, Rh or Ir, and none confirms the model's growth from a chloride, or of a silicide or an aluminide. The model also missed our pass mark on published processes for Co, Cu, Ni, Pt, W and four nitrides, with no silicide or aluminide among them. They were listed beforehand, but the model was then changed after runs on closely related cycles, and a few weren't calculated. In rev-vdW-DF2 it grew the metal in 13 of 15 that did (7 if every adsorbate crowds every other, and 4 in RPBE), though two of those were only a Cu precursor's own decomposition. The count stayed at 13 until more of nitrogen's steps were added, which made it 14, but that came after these results had been seen, so the gain is no test. It grew the metal in just 2 of 12 more that had been set aside as poorer tests. It grew a conducting nitride in 2 of 10 that did, and only from 450 °C. Of 28 that gave an oxide, another nitride or nothing, it wrongly grew the conductor in 11 (4 with that crowding), and nothing in 14. With O₂ or O₃ as the only co-reactant, all 12 processes of Co, Cu, Ni and W really gave oxides, but it gave the metal in 7. It was off by a mean 122 K (23% of the absolute temperature; +89 K with its sign) in 11 lowest reported temperatures of growth, most of all on the nitrides, against 79 K for guessing their median. In 11 temperatures of decomposition, many only bounds and none on Cu or Ni, it was off by 264 K (51%; +264 K), or 135 K (26%; +84 K) with graphite, against 66 K. Those figures count as 650 °C the 2 that didn't grow below that, and the 7 that didn't decompose (1 with graphite)."], "members": [{"member": "Ru(0001)", "note": "Perhaps lower in rev-vdW-DF2, r²SCAN+rVV10, optB88-vdW and RPBE. The precursor's carbon has no sink in the model's main runs, so any that stays shuts the face, and limits the growth by assumption. A lack of deposition by the precursor alone, or a window's upper end, is therefore no sign that it's stable. In the other limit, if its carbon can also become graphite with no barrier, which may be too easy, the precursor alone first goes on depositing at 375 °C in rev-vdW-DF2. Only bare C atoms and chains become graphite, so any other fragments can jam the face, and delay that by over 100 K.", "rev-vdW-DF2": 323.0, "r²SCAN+rVV10": 323.0, "optB88-vdW": 323.0, "RPBE": 323.0}, {"member": "Ru(10-11)", "note": "Perhaps lower in rev-vdW-DF2, r²SCAN+rVV10, optB88-vdW and RPBE. The precursor's carbon has no sink in the model's main runs, so any that stays shuts the face, and limits the growth by assumption. A lack of deposition by the precursor alone, or a window's upper end, is therefore no sign that it's stable. In the other limit, if its carbon can also become graphite with no barrier, which may be too easy, the precursor alone first goes on depositing at 325 °C in rev-vdW-DF2. Only bare C atoms and chains become graphite, so any other fragments can jam the face, and delay that by over 100 K.", "rev-vdW-DF2": 323.0, "r²SCAN+rVV10": 323.0, "optB88-vdW": 323.0, "RPBE": 323.0}, {"member": "Ru(10-15)", "note": "Perhaps lower in rev-vdW-DF2, r²SCAN+rVV10, optB88-vdW and RPBE. With shared crowding, 348 K. In the model all sites are alike, and each fragment and top has the best place that was found, so on this face every site can act as the step's edge, and the terraces have no paths of their own. As the precursor lands, a ligand already lets go of much of its hold on the metal, so its binding includes that, and its first barriers aren't those of the whole molecule. Whether a search finds such a form is partly chance, and can make similar precursors' binding differ by over 2 eV. The precursor's carbon has no sink in the model's main runs, so any that stays shuts the face, and limits the growth by assumption. A lack of deposition by the precursor alone, or a window's upper end, is therefore no sign that it's stable. In the other limit, if its carbon can also become graphite with no barrier, which may be too easy, the precursor alone first goes on depositing at 300 °C in rev-vdW-DF2. Only bare C atoms and chains become graphite, so any other fragments can jam the face, and delay that by over 100 K.", "rev-vdW-DF2": 323.0, "r²SCAN+rVV10": 323.0, "optB88-vdW": 323.0, "RPBE": 323.0}], "agreement": {"margin": 25.0, "all methods but RPBE": {"on_each_member's_sign": {"agree": 3, "disagree": 0}, "on_each_pair's_order": {"agree": 0, "disagree": 0, "too_close_to_tell": 3}}, "all methods": {"on_each_member's_sign": {"agree": 3, "disagree": 0}, "on_each_pair's_order": {"agree": 0, "disagree": 0, "too_close_to_tell": 3}}, "r²SCAN+rVV10 against rev-vdW-DF2": {"on_each_member's_sign": {"agree": 3, "disagree": 0}, "on_each_pair's_order": {"agree": 0, "disagree": 0, "too_close_to_tell": 3}, "mean_difference": 0.0, "mean_absolute_difference_as_percent_of_the_mean_size": 0.0, "mean_absolute_difference_in_changes_between_members_as_percent_of_their_mean_size": null}, "optB88-vdW against rev-vdW-DF2": {"on_each_member's_sign": {"agree": 3, "disagree": 0}, "on_each_pair's_order": {"agree": 0, "disagree": 0, "too_close_to_tell": 3}, "mean_difference": 0.0, "mean_absolute_difference_as_percent_of_the_mean_size": 0.0, "mean_absolute_difference_in_changes_between_members_as_percent_of_their_mean_size": null}, "RPBE against rev-vdW-DF2": {"on_each_member's_sign": {"agree": 3, "disagree": 0}, "on_each_pair's_order": {"agree": 0, "disagree": 0, "too_close_to_tell": 3}, "mean_difference": 0.0, "mean_absolute_difference_as_percent_of_the_mean_size": 0.0, "mean_absolute_difference_in_changes_between_members_as_percent_of_their_mean_size": null}}}, {"quantity": "the lowest temperature at which the precursor by itself goes on depositing if its carbon can also become graphite with no barrier, in K", "methods_and_checks": ["Our own mean-field simulations of thermal ALD on one face of the film, every 25 °C from 50 to 650 °C, with rate constants from plane-wave DFT: rev-vdW-DF2's structures and vibrations, and each functional's single points. Doses are 10 Pa of the precursor for 2 s and 100 Pa of each co-reactant for 10 s. optB88-vdW is close kin to rev-vdW-DF2, and RPBE has no dispersion, which can give a molecule a false barrier to landing. The model has only the film's own surface and buries free carbon only where a quantity says so, so it can miss the decomposition that ends a real window. It assumes that by-products never return, so that an uphill cycle can run, that a dose of Si or B limits itself, and that just one layer of a compound film can react in a cycle, and mixes freely. It also assumes that H and a co-reactant's own species don't crowd the precursor's, though in DFT's layers they do. Many windows rest on that, so a note gives rev-vdW-DF2's value with shared crowding where it differs. Each cycle has its own list of steps, whose choice can change a carbon-bearing precursor's growth hundreds of times, and decide whether there is any. A full layer can jam, since a step's products need their whole size in it, which can give a false lack of growth. Growth can be very sensitive to those sizes: making one residue 7% smaller cut one cycle's a hundredfold, and giving fragments that differ only in H their own sizes, in place of one, moved some onsets by over 200 K, in several functionals alike. Growth counts as the film's where it's near its composition, the precursor doesn't go on depositing with its residues, and no one foreign solid stays favoured, with over one atom a nm² of its foreign elements on the face, through all the doses (in unlimited growth, the precursor's) of the last cycle, or of most of the last ones where they swing. One usually is after some dose, so a real film may be impure. Growth doesn't count as self-limited where a longer dose of the precursor, or of a co-reactant with Al or Zn, was found to raise the deposit steeply, to several layers. All four functionals put every checked deposition from a halide, a carbonyl or RuO4 too far uphill, by about half of its enthalpy's mean size, so a lack of growth, or etching, may be false even where they agree. This model missed our pass mark against published processes (70% of each outcome right, and temperatures within 50 K, better than guessing their median and 75% in order). So did an earlier version, whose cases guided its changes. It ran at its own doses, on flat faces, and is fitted to no case, but wasn't built blind to any. Growth counted, self-limited or not, at any temperature that the paper tried, unless one foreign solid stayed favoured. The figures are rev-vdW-DF2's. Its new cases are too few for a pass. Of 6 processes that grew the metal, it grew it in 3, but all of those are just old cases with one more dose. In 6 that grew an oxide or a nitride, it grew no metal, but nothing else either. For 7 precursors, its temperatures of decomposition were a mean 219 K from the published ones (42% of the absolute temperature; +162 K with its sign), or 120 K (23%; +40 K) if their carbon can become graphite, against 85 K for guessing their median. Many of the published ones are only upper bounds, and one is disputed. On the old cases, which are no test of the changes, it grew the metal in 19 of the 24 that did (RPBE in 4, and rev-vdW-DF2 in 2 if every adsorbate crowds every other), and wrongly in 3 of the 11 that didn't. It was off by 78 K (16%; +58 K) in 18 lowest reported temperatures of growth, against 47 K for guessing, and by 267 K (50%; +255 K) in 8 of decomposition, or 126 K (24%; +37 K) with graphite, against 86 K. Temperatures outside 50 to 650 °C count as those ends, and without graphite 9 of the 15 precursors didn't decompose below 650 °C. Most of the processes that grew the metal burn the ligands of Ru, Rh or Ir, and none confirms the model's growth from a chloride, or of a silicide or an aluminide. The model also missed our pass mark on published processes for Co, Cu, Ni, Pt, W and four nitrides, with no silicide or aluminide among them. They were listed beforehand, but the model was then changed after runs on closely related cycles, and a few weren't calculated. In rev-vdW-DF2 it grew the metal in 13 of 15 that did (7 if every adsorbate crowds every other, and 4 in RPBE), though two of those were only a Cu precursor's own decomposition. The count stayed at 13 until more of nitrogen's steps were added, which made it 14, but that came after these results had been seen, so the gain is no test. It grew the metal in just 2 of 12 more that had been set aside as poorer tests. It grew a conducting nitride in 2 of 10 that did, and only from 450 °C. Of 28 that gave an oxide, another nitride or nothing, it wrongly grew the conductor in 11 (4 with that crowding), and nothing in 14. With O₂ or O₃ as the only co-reactant, all 12 processes of Co, Cu, Ni and W really gave oxides, but it gave the metal in 7. It was off by a mean 122 K (23% of the absolute temperature; +89 K with its sign) in 11 lowest reported temperatures of growth, most of all on the nitrides, against 79 K for guessing their median. In 11 temperatures of decomposition, many only bounds and none on Cu or Ni, it was off by 264 K (51%; +264 K), or 135 K (26%; +84 K) with graphite, against 66 K. Those figures count as 650 °C the 2 that didn't grow below that, and the 7 that didn't decompose (1 with graphite)."], "members": [{"member": "Ru(0001)", "note": "With shared crowding, 623 K. The precursor's carbon has no sink in the model's main runs, so any that stays shuts the face, and limits the growth by assumption. A lack of deposition by the precursor alone, or a window's upper end, is therefore no sign that it's stable. In the other limit, if its carbon can also become graphite with no barrier, which may be too easy, the precursor alone first goes on depositing at 375 °C in rev-vdW-DF2. Only bare C atoms and chains become graphite, so any other fragments can jam the face, and delay that by over 100 K.", "rev-vdW-DF2": 648.0, "r²SCAN+rVV10": 673.0, "optB88-vdW": 623.0, "RPBE": 573.0}, {"member": "Ru(10-11)", "note": "No temperature can be given in RPBE. The precursor's carbon has no sink in the model's main runs, so any that stays shuts the face, and limits the growth by assumption. A lack of deposition by the precursor alone, or a window's upper end, is therefore no sign that it's stable. In the other limit, if its carbon can also become graphite with no barrier, which may be too easy, the precursor alone first goes on depositing at 325 °C in rev-vdW-DF2. Only bare C atoms and chains become graphite, so any other fragments can jam the face, and delay that by over 100 K.", "rev-vdW-DF2": 598.0, "r²SCAN+rVV10": 623.0, "optB88-vdW": 598.0}, {"member": "Ru(10-15)", "note": "In the model all sites are alike, and each fragment and top has the best place that was found, so on this face every site can act as the step's edge, and the terraces have no paths of their own. As the precursor lands, a ligand already lets go of much of its hold on the metal, so its binding includes that, and its first barriers aren't those of the whole molecule. Whether a search finds such a form is partly chance, and can make similar precursors' binding differ by over 2 eV. The precursor's carbon has no sink in the model's main runs, so any that stays shuts the face, and limits the growth by assumption. A lack of deposition by the precursor alone, or a window's upper end, is therefore no sign that it's stable. In the other limit, if its carbon can also become graphite with no barrier, which may be too easy, the precursor alone first goes on depositing at 300 °C in rev-vdW-DF2. Only bare C atoms and chains become graphite, so any other fragments can jam the face, and delay that by over 100 K.", "rev-vdW-DF2": 573.0, "r²SCAN+rVV10": 623.0, "optB88-vdW": 573.0}]}, {"quantity": "the width of the film's window of self-limited growth up to 400 °C, in K (25 for each temperature in it)", "methods_and_checks": ["Our own mean-field simulations of thermal ALD on one face of the film, every 25 °C from 50 to 650 °C, with rate constants from plane-wave DFT: rev-vdW-DF2's structures and vibrations, and each functional's single points. Doses are 10 Pa of the precursor for 2 s and 100 Pa of each co-reactant for 10 s. optB88-vdW is close kin to rev-vdW-DF2, and RPBE has no dispersion, which can give a molecule a false barrier to landing. The model has only the film's own surface and buries free carbon only where a quantity says so, so it can miss the decomposition that ends a real window. It assumes that by-products never return, so that an uphill cycle can run, that a dose of Si or B limits itself, and that just one layer of a compound film can react in a cycle, and mixes freely. It also assumes that H and a co-reactant's own species don't crowd the precursor's, though in DFT's layers they do. Many windows rest on that, so a note gives rev-vdW-DF2's value with shared crowding where it differs. Each cycle has its own list of steps, whose choice can change a carbon-bearing precursor's growth hundreds of times, and decide whether there is any. A full layer can jam, since a step's products need their whole size in it, which can give a false lack of growth. Growth can be very sensitive to those sizes: making one residue 7% smaller cut one cycle's a hundredfold, and giving fragments that differ only in H their own sizes, in place of one, moved some onsets by over 200 K, in several functionals alike. Growth counts as the film's where it's near its composition, the precursor doesn't go on depositing with its residues, and no one foreign solid stays favoured, with over one atom a nm² of its foreign elements on the face, through all the doses (in unlimited growth, the precursor's) of the last cycle, or of most of the last ones where they swing. One usually is after some dose, so a real film may be impure. Growth doesn't count as self-limited where a longer dose of the precursor, or of a co-reactant with Al or Zn, was found to raise the deposit steeply, to several layers. All four functionals put every checked deposition from a halide, a carbonyl or RuO4 too far uphill, by about half of its enthalpy's mean size, so a lack of growth, or etching, may be false even where they agree. This model missed our pass mark against published processes (70% of each outcome right, and temperatures within 50 K, better than guessing their median and 75% in order). So did an earlier version, whose cases guided its changes. It ran at its own doses, on flat faces, and is fitted to no case, but wasn't built blind to any. Growth counted, self-limited or not, at any temperature that the paper tried, unless one foreign solid stayed favoured. The figures are rev-vdW-DF2's. Its new cases are too few for a pass. Of 6 processes that grew the metal, it grew it in 3, but all of those are just old cases with one more dose. In 6 that grew an oxide or a nitride, it grew no metal, but nothing else either. For 7 precursors, its temperatures of decomposition were a mean 219 K from the published ones (42% of the absolute temperature; +162 K with its sign), or 120 K (23%; +40 K) if their carbon can become graphite, against 85 K for guessing their median. Many of the published ones are only upper bounds, and one is disputed. On the old cases, which are no test of the changes, it grew the metal in 19 of the 24 that did (RPBE in 4, and rev-vdW-DF2 in 2 if every adsorbate crowds every other), and wrongly in 3 of the 11 that didn't. It was off by 78 K (16%; +58 K) in 18 lowest reported temperatures of growth, against 47 K for guessing, and by 267 K (50%; +255 K) in 8 of decomposition, or 126 K (24%; +37 K) with graphite, against 86 K. Temperatures outside 50 to 650 °C count as those ends, and without graphite 9 of the 15 precursors didn't decompose below 650 °C. Most of the processes that grew the metal burn the ligands of Ru, Rh or Ir, and none confirms the model's growth from a chloride, or of a silicide or an aluminide. The model also missed our pass mark on published processes for Co, Cu, Ni, Pt, W and four nitrides, with no silicide or aluminide among them. They were listed beforehand, but the model was then changed after runs on closely related cycles, and a few weren't calculated. In rev-vdW-DF2 it grew the metal in 13 of 15 that did (7 if every adsorbate crowds every other, and 4 in RPBE), though two of those were only a Cu precursor's own decomposition. The count stayed at 13 until more of nitrogen's steps were added, which made it 14, but that came after these results had been seen, so the gain is no test. It grew the metal in just 2 of 12 more that had been set aside as poorer tests. It grew a conducting nitride in 2 of 10 that did, and only from 450 °C. Of 28 that gave an oxide, another nitride or nothing, it wrongly grew the conductor in 11 (4 with that crowding), and nothing in 14. With O₂ or O₃ as the only co-reactant, all 12 processes of Co, Cu, Ni and W really gave oxides, but it gave the metal in 7. It was off by a mean 122 K (23% of the absolute temperature; +89 K with its sign) in 11 lowest reported temperatures of growth, most of all on the nitrides, against 79 K for guessing their median. In 11 temperatures of decomposition, many only bounds and none on Cu or Ni, it was off by 264 K (51%; +264 K), or 135 K (26%; +84 K) with graphite, against 66 K. Those figures count as 650 °C the 2 that didn't grow below that, and the 7 that didn't decompose (1 with graphite)."], "members": [{"member": "Ru(0001)", "note": "The precursor's carbon has no sink in the model's main runs, so any that stays shuts the face, and limits the growth by assumption. A lack of deposition by the precursor alone, or a window's upper end, is therefore no sign that it's stable. In the other limit, if its carbon can also become graphite with no barrier, which may be too easy, the precursor alone first goes on depositing at 375 °C in rev-vdW-DF2. Only bare C atoms and chains become graphite, so any other fragments can jam the face, and delay that by over 100 K. At 325 °C in rev-vdW-DF2; 350 °C in r²SCAN+rVV10 the cycles don't settle, but swing, and their mean is given. Such swings need the model's uniform layer, and may not be real.", "rev-vdW-DF2": 0.0, "r²SCAN+rVV10": 0.0, "optB88-vdW": 0.0, "RPBE": 0.0}, {"member": "Ru(10-11)", "note": "The precursor's carbon has no sink in the model's main runs, so any that stays shuts the face, and limits the growth by assumption. A lack of deposition by the precursor alone, or a window's upper end, is therefore no sign that it's stable. In the other limit, if its carbon can also become graphite with no barrier, which may be too easy, the precursor alone first goes on depositing at 325 °C in rev-vdW-DF2. Only bare C atoms and chains become graphite, so any other fragments can jam the face, and delay that by over 100 K.", "rev-vdW-DF2": 0.0, "r²SCAN+rVV10": 0.0, "optB88-vdW": 0.0, "RPBE": 0.0}, {"member": "Ru(10-15)", "note": "In the model all sites are alike, and each fragment and top has the best place that was found, so on this face every site can act as the step's edge, and the terraces have no paths of their own. As the precursor lands, a ligand already lets go of much of its hold on the metal, so its binding includes that, and its first barriers aren't those of the whole molecule. Whether a search finds such a form is partly chance, and can make similar precursors' binding differ by over 2 eV. The precursor's carbon has no sink in the model's main runs, so any that stays shuts the face, and limits the growth by assumption. A lack of deposition by the precursor alone, or a window's upper end, is therefore no sign that it's stable. In the other limit, if its carbon can also become graphite with no barrier, which may be too easy, the precursor alone first goes on depositing at 300 °C in rev-vdW-DF2. Only bare C atoms and chains become graphite, so any other fragments can jam the face, and delay that by over 100 K.", "rev-vdW-DF2": 0.0, "r²SCAN+rVV10": 0.0, "optB88-vdW": 0.0, "RPBE": 0.0}], "agreement": {"margin": 25.0, "all methods but RPBE": {"on_each_member's_sign": {"agree": 0, "disagree": 0, "too_close_to_tell": 3}, "on_each_pair's_order": {"agree": 0, "disagree": 0, "too_close_to_tell": 3}}, "all methods": {"on_each_member's_sign": {"agree": 0, "disagree": 0, "too_close_to_tell": 3}, "on_each_pair's_order": {"agree": 0, "disagree": 0, "too_close_to_tell": 3}}, "r²SCAN+rVV10 against rev-vdW-DF2": {"on_each_member's_sign": {"agree": 0, "disagree": 0, "too_close_to_tell": 3}, "on_each_pair's_order": {"agree": 0, "disagree": 0, "too_close_to_tell": 3}, "mean_difference": 0.0, "mean_absolute_difference_as_percent_of_the_mean_size": null, "mean_absolute_difference_in_changes_between_members_as_percent_of_their_mean_size": null}, "optB88-vdW against rev-vdW-DF2": {"on_each_member's_sign": {"agree": 0, "disagree": 0, "too_close_to_tell": 3}, "on_each_pair's_order": {"agree": 0, "disagree": 0, "too_close_to_tell": 3}, "mean_difference": 0.0, "mean_absolute_difference_as_percent_of_the_mean_size": null, "mean_absolute_difference_in_changes_between_members_as_percent_of_their_mean_size": null}, "RPBE against rev-vdW-DF2": {"on_each_member's_sign": {"agree": 0, "disagree": 0, "too_close_to_tell": 3}, "on_each_pair's_order": {"agree": 0, "disagree": 0, "too_close_to_tell": 3}, "mean_difference": 0.0, "mean_absolute_difference_as_percent_of_the_mean_size": null, "mean_absolute_difference_in_changes_between_members_as_percent_of_their_mean_size": null}}}]}